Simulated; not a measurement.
{"formula": "HfTiB3", "space_group": "Cmcm", "property": "Bader charges", "method": {"name": "r²SCAN, with Bader's analysis of the density", "program": "our DFT code", "known_error": "In our tests on over 100 crystals, our DFT code's and VASP's mean charges of an element differed by 0.01 e in the median, and by about 0.3 e at most, in perchlorates, where our DFT code's match a calculation with all the electrons."}, "notes": ["Sites are numbered by element in the order of the structure's list, and are given only where an element's atoms differ by 0.05 e or more.", "A Bader charge is not an oxidation state: in a salt it's usually smaller, and in an alloy it also counts how the atoms share the space.", "Our own script averages the atoms' charges, and gives any maximum of the density on a bond between two like atoms of a non-metal or metalloid to those atoms.", "Electrons between the atoms, as in an electride, count as an atom's unless the density has a maximum there.", "The values leave out spin–orbit coupling."], "structure": {"cell": {"a": 3.39, "b": 19.376, "c": 3.105}, "sites": [["Hf", "4c", 0, 0.0709, 0.25], ["Ti", "4c", 0, 0.7946, 0.25], ["B", "4c", 0, 0.3811, 0.25], ["B", "4c", 0, 0.4766, 0.25], ["B", "4c", 0, 0.6673, 0.25]], "relaxed_in": "r²SCAN", "starting_structure": "a guess, made by putting other elements into another crystal's structure, and relaxing or resizing it with learned potentials"}, "values": {"mean_charges_e": {"Hf": 1.71, "Ti": 1.31, "B": -1.01}, "charges_of_unlike_sites_e": {"B1": -0.91, "B2": -0.88, "B3": -1.24}, "mean_basin_volumes_Å3": {"Hf": 11.2, "Ti": 10.1, "B": 9.9}}, "ground_state": {"method": "r²SCAN", "program": "our DFT code", "energy_above_hull_meV_per_atom": 7, "magnetic_order": "none"}, "repeats": [{"of": "Bader's analysis", "report": ["The program critic2 divided VASP's r²SCAN density of our DFT code's structure among the atoms by Bader's method.", "Bader charges, in e, as each element's mean: Hf +1.67, Ti +1.29 and B −0.99.", "Where an element's atoms differ, their charges by site are: B1 −0.90, B2 −0.86 and B3 −1.20."]}], "run_times": {"this_property": ["Our DFT code, r²SCAN single point with Bader charges (10 atoms, 880 k-points): 26 s on 4 vCPUs (AMD EPYC)."]}}